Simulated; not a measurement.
{"series": "Local modes of W_Hf–H_i(0) across hosts", "what_changes": "the host", "about": "These values are gathered from the members' own records, and the series may have further members that aren't given here. A pair of members is compared in the methods that have both. The methods disagree on it if two put it in opposite orders, each by more than any stated margin, and it's otherwise too close to tell if one is within that margin. Signs are counted likewise. A percentage is null where the mean size is within the margin. Agreement between methods doesn't show that they're right.", "quantities": [{"quantity": "the harmonic wavenumber of the highest local vibrational mode of the defect's light atoms and their neighbours, in cm⁻¹", "methods_and_checks": ["Plane-wave PAW DFT in VASP, by finite displacements, in cells of 64 to 224 sites. Each method relaxes the defect itself, on one fixed lattice. A mode counts as local only outside the host's phonon bands, so a defect with none may still vibrate faster than one whose mode lies in a gap between them. Another method's value is for the mode that is highest in r²SCAN, though it may not be that method's own highest. It's r²SCAN's value times their ratio, which may be from a smaller cell or fewer k-points. A small v is a vacancy. For modes of H, r²SCAN passed a check against 43 measured lines, mostly stretches, in Si, Ge, III–V and II–VI compounds and oxides. Taking the anharmonic fundamental where one is given, it was 3.3% off on average and 12% at worst, and its changes between defects in one host were 15% off, with the right sign in all 61 that were over 3%. Ten of those stretches have only a harmonic value, which was 5% too high on average. With the same anharmonic shifts, HSE06 was about 4% off (mostly too high), PBEsol 6% (mostly too low) and RPBE 3%."], "members": [{"member": "Hf₀.₅Zr₀.₅O₂ in hafnia's polar orthorhombic form, with Hf and Zr in alternate (001) planes", "note": "In r²SCAN it lies 167% above the host's phonon bands. The light atom with the largest share is H (99%), which is nearest to W at 1.66 Å and O at 2.02 Å.", "r²SCAN": 2092.0, "HSE06": 2117.0, "PBEsol": 1941.0, "RPBE": 2011.0}, {"member": "monoclinic HfO₂", "note": "In r²SCAN it lies 163% above the host's phonon bands. The light atom with the largest share is H (99%), which is nearest to W at 1.65 Å and Hf at 2.57 Å.", "r²SCAN": 2157.0, "HSE06": 2181.0, "PBEsol": 2043.0, "RPBE": 2088.0}], "agreement": {"margin": 10.0, "all methods": {"on_each_member's_sign": {"agree": 2, "disagree": 0}, "on_each_pair's_order": {"agree": 1, "disagree": 0}}, "HSE06 against r²SCAN": {"on_each_member's_sign": {"agree": 2, "disagree": 0}, "on_each_pair's_order": {"agree": 1, "disagree": 0}, "mean_difference": 24.5, "mean_absolute_difference_as_percent_of_the_mean_size": 1.2, "mean_absolute_difference_in_changes_between_members_as_percent_of_their_mean_size": 1.5}, "PBEsol against r²SCAN": {"on_each_member's_sign": {"agree": 2, "disagree": 0}, "on_each_pair's_order": {"agree": 1, "disagree": 0}, "mean_difference": -132.0, "mean_absolute_difference_as_percent_of_the_mean_size": 6.2, "mean_absolute_difference_in_changes_between_members_as_percent_of_their_mean_size": 56.9}, "RPBE against r²SCAN": {"on_each_member's_sign": {"agree": 2, "disagree": 0}, "on_each_pair's_order": {"agree": 1, "disagree": 0}, "mean_difference": -75.0, "mean_absolute_difference_as_percent_of_the_mean_size": 3.5, "mean_absolute_difference_in_changes_between_members_as_percent_of_their_mean_size": 18.5}}}]}